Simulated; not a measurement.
{"material": "F-43m ZnSe(110) on I-42d ZnGeP₂(101)", "family": "junctions of semiconductors and insulators", "design": {"substrate": "ZnGeP2", "film": "ZnSe", "fit": 1}, "method": "One abrupt interface between two stoichiometric slabs in vacuum, at 0 K, with the film strained to the substrate. Indices are on the axes of each space group's standard setting. Each crystal was relaxed beforehand in r²SCAN+rVV10 in VASP. The learned potential PET-MAD ranked its faces and endings, and with D3 chose the arrangement, and but for magnetic metals and some other magnets set the film's thinning and inner displacements and each slab's far face, which DFT holds as they are. r²SCAN+rVV10 in our DFT code (PAW, 480 eV, dipole correction) relaxed up to 6 Å on each side of the interface, and the same atoms of each slab alone, for up to three pairs of endings. The values are those of the pair with the highest work of separation less the cost of its two cuts, which is the potential's less what the bare slabs gain in DFT. Band edges are those of the unstrained bulk crystals in HSE06, plus any spin–orbit shift from r²SCAN in VASP, lined up by the atoms' potentials in each slab's middle, and followed to the interface along any field there.", "check_against_measurements": {"summary": "The valence offsets were compared with published measurements on 103 pairs, whatever face was measured, and the conduction offsets on 40, many of them derived from measured gaps. They were 0.91 and 0.93 eV off (root mean square). Half of the valence offsets were within 0.38 eV, but 19 missed by over 1 eV, and the worst by 3.9 eV. Sorted afterwards, those with a face that is said to be made neutral by a partly filled plane, or with a warning of a field, did no better than predicting no change, and those with a gap of over 6 eV were about 1.2 eV off. The work and the dipole are unchecked. About a fifth of the library was added after this comparison: most of its magnets, ordered alloys and semimetals, every crystal of over 24 atoms, and those with Pr, Nd or a noble gas.", "properties": {"valence offset": {"bar": "missed, with a mean error in a change of 0.92 eV, against a bar of 0.35 and 1.76 for predicting no change", "least_change_taken_as_resolved": "0.95 eV"}, "conduction offset": {"bar": "missed, with a mean error in a change of 0.70 eV, against a bar of 0.35 and 1.42 for predicting no change", "least_change_taken_as_resolved": "0.95 eV"}}}, "known_limit": "Our DFT code often warns that a k-mesh, which is shifted off Γ, lacks the crystal's symmetry. For 107 bulk crystals with that warning, the HSE06 gaps were within 0.1 eV of VASP's. Its effect on the slabs is untested.", "warnings": ["Nothing tests how far the two crystals would react in time, or whether this interface could be grown. Other faces, endings or oxygen contents can give very different values."], "caution": "Some of these results are doubtful; see the notes after them.", "substrate": {"formula": "ZnGeP2", "space_group": "I-42d", "lattice_lengths_A": [5.432, 5.432, 10.681], "face": "(101)", "cells_in_the_ending": 2, "outer_planes_before_relaxing": "Zn, P at 0.6 Å, Zn at 1.2 Å, P₂ at 1.8 Å", "on_the_relaxed_bare_face": "each element's outermost atom lies at a depth of 0.0 Å for P, 0.4 Å for Zn and 2.0 Å for Ge", "hse06_gap_eV": 1.87, "r2scan_rvv10_gap_without_spin_orbit_coupling_eV": 1.39, "spin_orbit_coupling_included": true, "bare_ionisation_energy_eV": 5.47, "bare_electron_affinity_eV": 3.61}, "film": {"formula": "ZnSe", "space_group": "F-43m", "lattice_lengths_A": [5.645, 5.645, 5.645], "face": "(110)", "cells_in_the_ending": 1, "outer_planes_before_relaxing": "ZnSe, ZnSe at 2.0 Å", "on_the_relaxed_bare_face": "each element's outermost atom lies at a depth of 0.0 Å for Se and 0.6 Å for Zn", "note": "The lattice lengths are the unstrained crystal's, and the bare levels the strained film's.", "hse06_gap_eV": 2.34, "r2scan_rvv10_gap_without_spin_orbit_coupling_eV": 1.87, "spin_orbit_coupling_included": true, "bare_ionisation_energy_eV": 6.16, "bare_electron_affinity_eV": 3.81}, "fit": "3 cells of ZnSe(110) on 2 of ZnGeP₂(101), with [001] along [010], in 65.1 Å² and 140 atoms; the film is strained by +0.1% and −3.8% in the plane and +1.8% along its normal", "values": {"valence_offset_eV": -0.45, "conduction_offset_eV": 0.03, "work_of_separation_J_per_m2": 0.7, "shortest_distance_across_A": 2.28, "interface_dipole_eV": 0.24, "alignment": "between types I and II, as the two conduction edges are nearly level"}, "standard_errors": {}, "definitions": {"valence_offset_eV": "The film's valence edge less the substrate's.", "conduction_offset_eV": "The film's conduction edge less the substrate's.", "work_of_separation_J_per_m2": "The energy to part the interface into two relaxed slabs, with the film still strained.", "shortest_distance_across_A": "The shortest distance between an atom of the substrate and one of the film.", "interface_dipole_eV": "How far joining raises the film's levels against the substrate's, from where a common vacuum level puts them."}, "search": ["the learned potential PET-MAD, with D3's dispersion, relaxed 32 placings of 2 pairs of endings, and has a work of separation of 0.73 J/m² for this one", "ZnGeP₂(101) is made neutral by a partly filled outer plane, and ends, before relaxing and in 2 cells of its face, in Zn, P at 0.6 Å, Zn at 1.2 Å, P₂ at 1.8 Å", "ZnSe ends, before relaxing and in one cell of its face, in ZnSe, ZnSe at 2.0 Å"], "other_endings": ["in the same DFT with ZnGeP₂ ending in P, Zn₂ at 0.6 Å, P₂ at 1.2 Å, Ge₂ at 1.8 Å, which ranks 0.21 J/m² behind: valence offset −0.56 eV, conduction offset −0.09 eV, dipole +0.34 eV and work of separation 0.58 J/m², with a bare ionisation energy of 5.25 eV for ZnGeP₂ and Zn–P nearest across (its joined cell's furthest atom, of Zn, moved 1.16 Å; less sure, for a rearranged bare slab and the start of a reaction or of mixing)"], "bonding": "shortest distance across 2.28 Å (Zn–P, the film's atom first); contacts within 1.17 times their covalent radii and 0.7 Å of both atoms' shortest: Zn–P 3.1 per nm² at 2.28–2.51 Å, Se–Zn 3.1 per nm² at 2.37–2.49 Å", "structure": {"cell_A": [[5.432, 0.0, 0.0], [0.0, 11.983, 0.0], [0.0, 0.0, 57.6]], "symbols": "Zn P Zn P P Ge Ge P P Ge Ge P P Zn Zn P P Zn Zn P P Ge Ge P P Ge Ge P P Zn Zn P P Zn Zn P P Ge Ge P P Ge Ge P P Zn Zn P P Zn Zn P P Ge Ge P P Ge Ge P P Zn Zn P P Zn Zn P P Ge Ge P P Ge Ge P P Zn P Zn Zn Se Zn Se Zn Se Zn Se Zn Se Zn Se Zn Se Zn Se Zn Se Zn Se Zn Se Zn Se Zn Se Zn Se Zn Se Zn Se Zn Se Zn Se Zn Se Zn Se Zn Se Zn Se Zn Se Zn Se Zn Se Zn Se Zn Se Zn Se Zn Se Zn Se", "substrate_atoms": 80, "positions_from_the_learned_potential_A": [[2.64, 6.19, 7.08], [1.01, 7.6, 6.63], [2.31, 9.18, 7.79], [1.2, 11.24, 7.96], [4.22, 4.93, 8.04], [2.42, 0.82, 9.08], [0.01, 6.86, 8.6], [4.07, 8.68, 9.24], [1.33, 2.78, 9.04], [5.39, 10.49, 9.81], [2.74, 4.49, 9.82], [4.11, 0.34, 10.51], [1.36, 6.29, 10.44], [0.04, 2.2, 11.0], [2.69, 8.11, 11.06], [1.31, 9.93, 11.65], [4.06, 3.95, 11.67], [2.69, 11.72, 12.3], [0.0, 5.75, 12.26], [1.36, 1.57, 12.89], [4.07, 7.56, 12.89], [2.72, 3.36, 13.48], [0.0, 9.36, 13.48], [4.1, 11.16, 14.08], [1.38, 5.17, 14.08], [0.0, 0.98, 14.69], [2.72, 6.98, 14.69], [4.07, 2.78, 15.27], [1.36, 8.77, 15.27], [0.0, 4.6, 15.9], [2.72, 10.59, 15.9], [1.34, 0.41, 16.5], [4.05, 6.4, 16.5], [2.72, 2.22, 17.11], [0.0, 8.21, 17.11], [1.36, 4.03, 17.73], [4.07, 10.02, 17.73], [2.72, 5.83, 18.32], [0.0, 11.82, 18.32], [4.1, 1.64, 18.92], [1.38, 7.63, 18.92], [0.0, 3.45, 19.53], [2.72, 9.44, 19.53], [4.07, 5.24, 20.11], [1.36, 11.23, 20.11], [0.0, 7.06, 20.74], [2.72, 1.07, 20.74], [1.34, 2.87, 21.34], [4.05, 8.86, 21.34], [2.72, 4.68, 21.95], [0.0, 10.67, 21.95], [1.36, 6.49, 22.58], [4.07, 0.5, 22.58], [2.72, 8.29, 23.16], [0.0, 2.3, 23.16], [4.1, 4.1, 23.77], [1.38, 10.1, 23.77], [0.0, 5.91, 24.37], [2.72, 11.9, 24.37], [4.07, 7.7, 24.96], [1.36, 1.71, 24.96], [5.43, 9.52, 25.58], [2.69, 3.55, 25.55], [1.35, 5.38, 26.14], [4.03, 11.29, 26.23], [2.76, 7.12, 26.88], [5.42, 1.12, 26.77], [1.37, 8.96, 27.47], [4.1, 2.97, 27.29], [2.7, 10.76, 28.11], [5.43, 4.79, 27.92], [4.02, 6.45, 28.83], [1.35, 0.59, 28.6], [5.25, 8.34, 29.04], [2.69, 2.46, 29.05], [4.01, 10.07, 30.01], [1.56, 4.43, 29.55], [5.36, 0.02, 30.39], [3.96, 1.86, 30.84], [0.12, 3.41, 30.95], [4.97, 11.64, 50.33], [3.86, 1.65, 50.97], [2.68, 9.64, 48.84], [1.29, 11.64, 48.72], [5.37, 11.63, 46.7], [3.99, 9.64, 46.75], [2.66, 9.63, 44.7], [1.29, 11.63, 44.7], [5.38, 11.63, 42.66], [4.0, 9.63, 42.66], [2.66, 9.63, 40.63], [1.29, 11.63, 40.63], [5.38, 11.63, 38.6], [4.0, 9.63, 38.6], [2.72, 9.61, 36.5], [1.28, 11.57, 36.56], [5.4, 11.54, 34.5], [3.94, 9.62, 34.33], [2.71, 9.61, 32.1], [1.27, 11.6, 32.44], [4.97, 3.65, 50.33], [3.86, 5.65, 50.97], [2.68, 1.65, 48.84], [1.29, 3.65, 48.72], [5.37, 3.65, 46.7], [3.99, 1.65, 46.75], [2.66, 1.64, 44.7], [1.29, 3.64, 44.7], [5.38, 3.64, 42.66], [4.0, 1.64, 42.66], [2.66, 1.64, 40.63], [1.29, 3.64, 40.63], [5.38, 3.64, 38.6], [4.0, 1.64, 38.6], [2.6, 1.6, 36.63], [1.34, 3.67, 36.66], [5.24, 3.62, 34.8], [4.03, 1.56, 34.69], [2.67, 1.59, 32.7], [1.35, 3.63, 32.98], [4.97, 7.64, 50.33], [3.86, 9.64, 50.97], [2.68, 5.65, 48.84], [1.29, 7.64, 48.72], [5.37, 7.64, 46.7], [3.99, 5.64, 46.75], [2.66, 5.64, 44.7], [1.29, 7.63, 44.7], [5.38, 7.63, 42.66], [4.0, 5.64, 42.66], [2.66, 5.64, 40.63], [1.29, 7.63, 40.63], [5.38, 7.63, 38.6], [4.0, 5.64, 38.6], [2.67, 5.72, 36.58], [1.26, 7.67, 36.49], [0.05, 7.75, 34.33], [4.06, 5.74, 34.55], [2.35, 5.78, 32.88], [1.2, 7.68, 32.13]], "relaxed_positions_A": [[2.64, 6.19, 7.08], [1.01, 7.6, 6.63], [2.31, 9.18, 7.79], [1.2, 11.24, 7.96], [4.22, 4.93, 8.04], [2.42, 0.82, 9.08], [0.01, 6.86, 8.6], [4.07, 8.68, 9.24], [1.33, 2.78, 9.04], [5.39, 10.49, 9.81], [2.74, 4.49, 9.82], [4.11, 0.34, 10.51], [1.36, 6.29, 10.44], [0.04, 2.2, 11.0], [2.69, 8.11, 11.06], [1.31, 9.93, 11.65], [4.06, 3.95, 11.67], [2.69, 11.72, 12.3], [0.0, 5.75, 12.26], [1.36, 1.57, 12.89], [4.07, 7.56, 12.89], [2.72, 3.36, 13.48], [0.0, 9.36, 13.48], [4.1, 11.16, 14.08], [1.38, 5.17, 14.08], [0.0, 0.98, 14.69], [2.72, 6.98, 14.69], [4.07, 2.78, 15.27], [1.36, 8.77, 15.27], [0.0, 4.6, 15.9], [2.72, 10.59, 15.9], [1.34, 0.41, 16.5], [4.05, 6.4, 16.5], [2.72, 2.22, 17.11], [0.0, 8.21, 17.11], [1.36, 4.03, 17.73], [4.07, 10.02, 17.73], [2.72, 5.83, 18.32], [0.0, 11.82, 18.32], [4.1, 1.64, 18.92], [1.38, 7.63, 18.92], [0.0, 3.45, 19.53], [2.72, 9.44, 19.53], [4.07, 5.24, 20.11], [1.36, 11.23, 20.11], [0.0, 7.06, 20.74], [2.72, 1.07, 20.74], [1.34, 2.87, 21.34], [4.05, 8.86, 21.34], [2.72, 4.68, 21.95], [0.0, 10.67, 21.95], [1.36, 6.49, 22.58], [4.07, 0.5, 22.58], [2.72, 8.29, 23.16], [0.0, 2.3, 23.16], [4.1, 4.1, 23.77], [1.38, 10.1, 23.77], [0.0, 5.91, 24.37], [2.72, 11.9, 24.37], [4.07, 7.7, 24.96], [1.36, 1.71, 24.96], [5.43, 9.51, 25.58], [2.69, 3.55, 25.55], [1.34, 5.37, 26.15], [4.03, 11.29, 26.23], [2.76, 7.12, 26.87], [5.43, 1.11, 26.76], [1.38, 8.95, 27.48], [4.1, 2.96, 27.29], [2.7, 10.78, 28.11], [5.42, 4.79, 27.92], [4.01, 6.44, 28.85], [1.35, 0.59, 28.6], [5.19, 8.35, 28.98], [2.7, 2.45, 29.06], [4.01, 10.09, 30.01], [1.56, 4.43, 29.54], [5.36, 0.03, 30.39], [3.97, 1.86, 30.85], [0.12, 3.43, 30.97], [4.97, 11.65, 50.34], [3.86, 1.66, 50.98], [2.68, 9.65, 48.85], [1.29, 11.64, 48.73], [5.36, 11.64, 46.71], [3.98, 9.64, 46.76], [2.66, 9.64, 44.71], [1.29, 11.64, 44.71], [5.38, 11.64, 42.67], [4.0, 9.64, 42.67], [2.66, 9.64, 40.64], [1.29, 11.64, 40.64], [5.38, 11.64, 38.61], [4.0, 9.64, 38.61], [2.73, 9.61, 36.5], [1.28, 11.57, 36.57], [5.4, 11.54, 34.5], [3.93, 9.62, 34.33], [2.7, 9.63, 32.1], [1.26, 11.61, 32.45], [4.97, 3.66, 50.34], [3.86, 5.65, 50.98], [2.68, 1.66, 48.85], [1.29, 3.66, 48.73], [5.36, 3.65, 46.71], [3.98, 1.65, 46.76], [2.66, 1.65, 44.71], [1.29, 3.65, 44.71], [5.38, 3.65, 42.67], [4.0, 1.65, 42.67], [2.66, 1.65, 40.64], [1.29, 3.65, 40.64], [5.38, 3.65, 38.61], [4.0, 1.65, 38.61], [2.6, 1.6, 36.63], [1.33, 3.68, 36.67], [5.23, 3.63, 34.8], [4.03, 1.56, 34.7], [2.67, 1.59, 32.7], [1.35, 3.63, 32.98], [4.97, 7.65, 50.34], [3.86, 9.65, 50.98], [2.68, 5.65, 48.85], [1.29, 7.65, 48.73], [5.36, 7.65, 46.71], [3.98, 5.65, 46.76], [2.66, 5.64, 44.71], [1.29, 7.64, 44.71], [5.38, 7.64, 42.67], [4.0, 5.64, 42.67], [2.66, 5.64, 40.64], [1.29, 7.64, 40.64], [5.38, 7.64, 38.61], [4.0, 5.64, 38.61], [2.67, 5.72, 36.58], [1.25, 7.68, 36.5], [0.06, 7.77, 34.31], [4.06, 5.75, 34.55], [2.35, 5.78, 32.88], [1.2, 7.69, 32.1]], "largest_force_eV_per_A": 0.064}, "notes_on_the_results": {"warnings": ["ZnGeP₂'s bare levels, and so the dipole, are those of its partly filled plane, and may be far from a real surface's. So may the line-up, where the crystals hardly bond."]}, "run_times": ["structure search with the learned potential PET-MAD and D3 (140 atoms): 409 s on 16 vCPUs (AMD EPYC).", "r²SCAN+rVV10 potentials and edges of a bulk crystal in our DFT code, 2 runs (2 to 8 atoms): 5 s each on 16 vCPUs (AMD EPYC, Intel Xeon).", "HSE06 band edges of a bulk crystal in our DFT code, 2 runs (2 to 8 atoms): 6 to 21 s each on 16 vCPUs (AMD EPYC).", "r²SCAN+rVV10 relaxation of a slab in our DFT code, 5 runs (60 to 140 atoms): 39 to 297 s each on 16 vCPUs (AMD EPYC, Intel Xeon).", "r²SCAN+rVV10 single point of a slab in our DFT code, 5 runs (60 to 140 atoms): 82 to 263 s each on 16 vCPUs (AMD EPYC, Intel Xeon)."]}